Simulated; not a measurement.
{"property": "the segregation of a surface solute to a step, and its effect on the step's energy", "crystal": "fcc Cu", "terrace": "(111)", "step": "the B step (close-packed, with a triangular microfacet)", "guest": "Mo", "series": ["Solutes at the B step (close-packed, with a triangular microfacet) on Cu(111), by the guest", "Mo as a solute at steps, by the surface and its step"], "method": "Plane-wave PAW DFT in VASP 6.6.1, in r²SCAN+rVV10, PBEsol and RPBE, with the datasets Cu and Mo_pv (made for PBE), a cutoff of 400 eV and 0.3 eV of first-order Methfessel–Paxton smearing, from which the energies are extrapolated to none. In rVV10, b is 11.95. PBEsol relaxed the atoms, keeping their symmetry, until no force passed 0.019 eV/Å, with rough real-space projectors and 8 k-points in the whole zone. Each method's energy is a single point on that structure, stretched to the method's own bulk lattice, on 18 k-points in PBEsol and as dense a mesh in the others. The guest began with 6 μB (shared over all its dataset's valence electrons) in every run, with collinear spins, from a density without spin. The guest's moment is that within its PAW sphere. There is no spin–orbit, zero-point or thermal term. No reconstruction was tried, though some real faces and edges have one. The slab is a (332) vicinal face of 81 atoms, about 5 layers thick with its lowest 39 atoms held, whose terraces are 11.7 Å wide. It has one guest in each 7.6 Å along the steps. All sites share that cell and k-mesh, and the single points have a dipole correction.", "definitions": "The guest took the place of one Cu atom in the top layer: in the terrace's middle, in the step's edge, or in its foot, which is the lower terrace's first bare row. It was also added against the step, where the next row would begin, and in each sort of hollow in the terrace's middle. Those slabs have one more Cu atom, which is counted at the bulk metal's energy, as if it came from a kink. Deeper sites, kinks and pairs of guests weren't tried, and any of them may lie lower. The binding is the lowest energy in the terrace's middle less the lowest at the step, so a positive one means that the guest gathers at steps. The ratio of occupancies is the Boltzmann factor of that alone, for dilute guests in equilibrium. The change in the step's energy is for moving one guest from the terraces to each 7.6 Å of step. Distances are PBEsol's, with the edge and the terrace's plane taken at the unrelaxed sites, and neighbours' coordinates are along the step, across it towards the lower terrace, and up from the terrace. A change in the work function is from the clean slab's, is converged only to about 0.04 eV, and is left out where a run's density hadn't settled enough for that.", "known_errors": "This method missed our check against 30 observations of whether a guest gathers at steps, which asked it to beat always guessing steps. The sign of r²SCAN+rVV10's binding was right in 27 of the 29 that it was run on, and PBEsol's and RPBE's in 28 of 30, exactly as many as by that guess. Every wrong sign was that of a binding within about 0.06 eV of zero, and r²SCAN+rVV10's for Fe in Pt compared unlike magnetic states. The test is weak: only two of the observed guests stay on terraces, several were seen as rows and not as single atoms, and it doesn't test the binding's size. Those counts are for our usual k-mesh. On a denser one, r²SCAN+rVV10's binding of S on Cu(100) goes from just under zero to 0.02 eV, which makes that sign wrong too. The cell's size is the largest numerical error that we found. In PBEsol tests of guests on Cu, Mo and Ru, terraces about 1.5 times as wide moved the binding by 0.01 to 0.12 eV, which is 5 to 40% of those over 0.1 eV. From five to seven layers, that of Cu in Mo ranged from 0.30 to 0.35 eV. From five to eight, that of In in Cu fell from 0.13 to 0.09 eV, though on a denser k-mesh only from 0.11 to 0.10. Denser meshes moved four guests' bindings by at most 0.02 eV (17%), but that of S on a thinner slab of Cu(100) from 0.03 to 0.06 eV. For 40 guests on Cu and Ag that we chose for their sensitivity to the mesh, one 1.4 times as dense each way as our usual one moved the bindings by a median of 0.03 eV and by at most 0.05 eV, and those over 0.1 eV by 4 to 30%. On Al, a mesh 1.7 times as dense each way as our usual one moved them by up to 0.05 eV, which took that of Ag from 0.25 to 0.20 eV (20%). Relaxing in each method moved those of In and O on Cu, which have no spin, by under 0.01 eV (5%). In r²SCAN+rVV10 it lowered that of Mo in Cu, whose moment differs between methods, by 0.03 eV (19%). Randomly moved starts found no lower site in four cases.", "binding_to_the_step_eV": {"r²SCAN+rVV10": 0.26, "PBEsol": 0.4, "RPBE": 0.35}, "energies_relative_to_that_in_the_terrace_eV": {"in the edge": {"PBEsol": 0.44, "RPBE": 0.31}, "in the foot": {"r²SCAN+rVV10": -0.26, "PBEsol": -0.4, "RPBE": -0.35}, "added against the step": {"r²SCAN+rVV10": 0.67, "PBEsol": 1.14, "RPBE": 0.85}, "added on the terrace": {"r²SCAN+rVV10": 1.34, "PBEsol": 2.06, "RPBE": 1.51}}, "lowest_at_the_step": {"r²SCAN+rVV10": "in the foot", "PBEsol": "in the foot", "RPBE": "in the foot"}, "check_of_the_k_mesh": "On the relaxations' mesh, which is about 1.5 times as coarse each way, PBEsol's binding changes by +50 meV (12%), and its energies relative to the terrace by up to 50 meV.", "log10_of_the_ratio_of_the_best_step_site's_occupancy_to_the_best_terrace_site's": {"25 °C": {"r²SCAN+rVV10": 4.4, "PBEsol": 6.8, "RPBE": 5.9}, "200 °C": {"r²SCAN+rVV10": 2.8, "PBEsol": 4.3, "RPBE": 3.7}, "400 °C": {"r²SCAN+rVV10": 2.0, "PBEsol": 3.0, "RPBE": 2.6}}, "change_in_the_step's_energy_at_this_coverage_meV_per_ang": {"r²SCAN+rVV10": -35, "PBEsol": -53, "RPBE": -44}, "clean_step_energy_from_thicker_slabs_meV_per_ang": {"r²SCAN+rVV10": 125, "PBEsol": 119, "RPBE": 84}, "second_start_of_the_spin": "Where the guest kept a moment in r²SCAN+rVV10, that method began again from PBEsol's magnetic state, and the lower end counts. The two ends differed by up to 0.11 eV.", "sites": [{"site": 1, "place": "in the terrace", "nearest_atoms": "3 Cu beneath the surface at 2.53 to 2.54 Å and 6 Cu of the terrace at 2.54 to 2.55 Å", "above_the_terrace's_plane_ang": -0.03, "energy_relative_to_that_in_the_terrace_eV": {"r²SCAN+rVV10": 0.0, "PBEsol": 0.0, "RPBE": 0.0}, "change_in_the_work_function_eV": {"PBEsol": 0.04}, "moment_muB": {"r²SCAN+rVV10": 1.9, "PBEsol": 0.0, "RPBE": 1.7}, "neighbours_from_the_guest_ang": ["Cu 0.00 -1.49 -2.05", "Cu 1.27 0.72 -2.08", "Cu -1.27 0.72 -2.08", "Cu 2.54 0.00 0.03", "Cu -2.54 0.00 0.03", "Cu 1.28 2.20 0.02", "Cu -1.28 2.20 0.02", "Cu 1.28 -2.20 0.08", "Cu -1.28 -2.20 0.08"]}, {"site": 2, "place": "in the edge", "nearest_atoms": "1 Cu beneath the surface at 2.53 Å, 2 Cu of the foot at 2.54 Å, 2 Cu of the edge at 2.56 Å and 2 Cu of the terrace at 2.56 Å", "beyond_the_edge_ang": 0.0, "above_the_edge_ang": -0.03, "energy_relative_to_that_in_the_terrace_eV": {"PBEsol": 0.44, "RPBE": 0.31}, "change_in_the_work_function_eV": {"PBEsol": -0.08}, "moment_muB": {"r²SCAN+rVV10": 2.7, "PBEsol": 2.1, "RPBE": 2.6}, "neighbours_from_the_guest_ang": ["Cu 0.00 -1.44 -2.09", "Cu -1.27 0.80 -2.04", "Cu 1.27 0.80 -2.04", "Cu 2.55 -0.10 -0.09", "Cu -2.55 -0.10 -0.09", "Cu -1.26 -2.23 -0.02", "Cu 1.26 -2.23 -0.02"]}, {"site": 3, "place": "in the foot", "nearest_atoms": "2 Cu of the edge at 2.51 Å, 2 Cu of the foot at 2.54 Å, 2 Cu of the terrace at 2.54 Å and 5 Cu beneath the surface at 2.57 to 2.62 Å", "beyond_the_edge_ang": 0.8, "above_the_edge_ang": -2.01, "energy_relative_to_that_in_the_terrace_eV": {"r²SCAN+rVV10": -0.26, "PBEsol": -0.4, "RPBE": -0.35}, "moment_muB": {"r²SCAN+rVV10": 0.9, "PBEsol": 0.0, "RPBE": 0.6}, "neighbours_from_the_guest_ang": ["Cu 1.28 -0.89 1.97", "Cu -1.28 -0.89 1.97", "Cu 1.28 2.19 -0.01", "Cu -1.28 2.19 -0.01", "Cu 2.54 0.02 0.00", "Cu -2.54 0.02 0.00", "Cu 1.28 0.66 -2.13", "Cu -1.28 0.66 -2.13", "Cu 1.28 -2.28 -0.09", "Cu -1.28 -2.28 -0.09", "Cu 0.00 -1.53 -2.12"]}, {"site": 4, "place": "added against the step", "nearest_atoms": "1 Cu of the foot at 2.49 Å, 2 Cu of the terrace at 2.51 Å and 2 Cu of the edge at 2.57 Å", "beyond_the_edge_ang": 2.16, "above_the_edge_ang": -0.1, "energy_relative_to_that_in_the_terrace_eV": {"r²SCAN+rVV10": 0.67, "PBEsol": 1.14, "RPBE": 0.85}, "change_in_the_work_function_eV": {"PBEsol": -0.26}, "moment_muB": {"r²SCAN+rVV10": 3.2, "PBEsol": 2.7, "RPBE": 3.1}, "neighbours_from_the_guest_ang": ["Cu 0.00 -1.43 -2.05", "Cu -1.28 0.82 -2.00", "Cu 1.28 0.82 -2.00", "Cu -1.25 -2.25 0.02", "Cu 1.25 -2.25 0.02"]}, {"site": 5, "place": "added on the terrace", "nearest_atoms": "4 Cu of the terrace at 2.44 to 2.80 Å", "above_the_terrace's_plane_ang": 1.9, "energy_relative_to_that_in_the_terrace_eV": {"r²SCAN+rVV10": 1.34, "PBEsol": 2.06, "RPBE": 1.51}, "change_in_the_work_function_eV": {"PBEsol": -0.61}, "moment_muB": {"r²SCAN+rVV10": 3.6, "PBEsol": 3.4, "RPBE": 3.6}, "neighbours_from_the_guest_ang": ["Cu -1.35 0.01 -2.03", "Cu 1.35 0.01 -2.03", "Cu 0.00 -2.10 -1.79", "Cu 0.00 2.12 -1.83"]}, {"site": 6, "place": "added on the terrace, in an fcc hollow", "nearest_atoms": "3 Cu of the terrace at 2.49 to 2.50 Å", "above_the_terrace's_plane_ang": 1.92, "energy_above_this_place's_lowest_in_the_relaxations_eV": {"PBEsol": 0.03}, "moment_muB": {"PBEsol": 3.4}}], "clean_slab_in_PBEsol": {"work_function_eV": 4.74, "atom_of_the_terrace": {"neighbours_within_3.0_ang": 9, "filled_d_states'_centre_relative_to_the_Fermi_level_eV": -2.63}, "atom_of_the_foot": {"neighbours_within_3.0_ang": 11, "filled_d_states'_centre_relative_to_the_Fermi_level_eV": -2.85}, "atom_of_the_edge": {"neighbours_within_3.0_ang": 7, "filled_d_states'_centre_relative_to_the_Fermi_level_eV": -2.46}}, "bulk_lattices_ang": {"r²SCAN+rVV10": {"a": 3.571}, "PBEsol": {"a": 3.57}, "RPBE": {"a": 3.677}}, "doubts": ["Some of these results are doubtful; see the notes after them."], "notes_on_the_results": {"doubts": ["The single points leave forces of up to 0.88 eV/Å in r²SCAN+rVV10, so relaxing further in that method would change the energy more than usual.", "In r²SCAN+rVV10 the guest's moment differs by up to 1.9 μB from that with which its site was relaxed, so the structure may not suit that state.", "In RPBE the guest's moment differs by up to 1.7 μB from that with which its site was relaxed, so the structure may not suit that state.", "r²SCAN+rVV10 has several electronic states of this guest, and may have a lower one that neither start found."]}, "run_times": ["r²SCAN+rVV10 fit of a bulk lattice, in VASP (1 atoms): 269 s on 16 vCPUs (AMD EPYC).", "PBEsol fit of a bulk lattice, in VASP (1 atoms): 50 s on 16 vCPUs (AMD EPYC).", "RPBE fit of a bulk lattice, in VASP (1 atoms): 55 s on 16 vCPUs (AMD EPYC).", "PBEsol relaxation of a slab, in VASP (27 atoms): 444 s on 16 vCPUs (AMD EPYC).", "PBEsol relaxation of a slab, in VASP, 6 runs (81 to 82 atoms): 1,610 to 3,319 s each on 32 vCPUs (AMD EPYC, Intel Xeon).", "PBEsol relaxation of a slab, in VASP, which ended unfinished (82 atoms): 7,787 s on 32 vCPUs (AMD EPYC).", "PBEsol single point of a slab, in VASP, 7 runs (81 to 82 atoms): 619 to 3,317 s each on 32 vCPUs (AMD EPYC, Intel Xeon).", "r²SCAN+rVV10 single point of a slab, in VASP, 10 runs (81 to 82 atoms): 2,231 to 5,394 s each on 32 vCPUs (AMD EPYC, Intel Xeon).", "RPBE single point of a slab, in VASP, 5 runs (81 to 82 atoms): 1,949 to 2,834 s each on 32 vCPUs (AMD EPYC)."]}